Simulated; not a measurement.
{"material": "Pmmn RuB₂(110) on F-43m SiGe(110)", "family": "metals on semiconductors and insulators", "design": {"substrate": "SiGe", "film": "RuB2", "fit": 1}, "method": "One abrupt interface between two stoichiometric slabs in vacuum, at 0 K, with the film strained to the substrate. Indices are on the axes of each space group's standard setting. Each crystal was relaxed beforehand in r²SCAN+rVV10 in VASP. The learned potential PET-MAD ranked its faces and endings, and with D3 chose the arrangement, and but for magnetic metals and some other magnets set the film's thinning and inner displacements and each slab's far face, which DFT holds as they are. r²SCAN+rVV10 in our DFT code (PAW, 480 eV, dipole correction) relaxed up to 6 Å on each side of the interface, and the same atoms of each slab alone, for up to three pairs of endings. The values are those of the pair with the highest work of separation less the cost of its two cuts, which is the potential's less what the bare slabs gain in DFT. Band edges are those of the unstrained bulk crystals in HSE06, plus any spin–orbit shift from r²SCAN in VASP, lined up by the atoms' potentials in each slab's middle, and followed to the interface along any field there.", "check_against_measurements": {"summary": "The barriers were compared with published measurements on 249 pairs, whatever face was measured and with a pair's two barriers related by its measured gap, and were 0.45 eV off for electrons and 0.53 for holes (root mean square), with the largest misses on wide gaps. Their differences between two substrates under one metal beat predicting none, though for electrons only narrowly without the gaps of over 5 eV, but those between two metals on one substrate didn't: they were 0.44 eV off against 0.38, though 70% of those measured at 0.2 eV or more had the right sign. The works were compared with those of 62 pairs, mostly from liquid drops on ceramics or glass and then raised by 28% (the median by which the solid metals' calculated surface energies exceed their liquids' measured surface tensions), and were 0.76 J/m² too high on average, most of all on nitrides, SiC and diamond, and their differences were worse than predicting none (1.04 against 0.54 J/m²). The dipole is unchecked. Where two metals' barriers were calculated to differ by 0.65 eV or more, the measured difference was typically a third of that, so a ranking of metals is the calculation's, and may not hold in real contacts. The 25 electron barriers that were calculated at 0.6 eV or less, with 1.5 eV or more for holes, were 0.5 eV too low on average. About a fifth of the library was added after this comparison: most of its magnets, ordered alloys and semimetals, every crystal of over 24 atoms, and those with Pr, Nd or a noble gas. Eleven electron barriers with those metals, seven of them Cr's, were then 0.77 eV off, or 0.43 without Cr on BN, which was 2.2 eV too low. Three more were stopped unfinished.", "properties": {"electron barrier": {"bar": "missed, with an error in a change of substrate of 0.63 eV, against a bar of 0.40 and 1.31 for predicting no change", "least_change_taken_as_resolved": "0.65 eV"}, "hole barrier": {"bar": "missed, with an error in a change of substrate of 0.80 eV, against a bar of 0.40 and 1.71 for predicting no change", "least_change_taken_as_resolved": "0.8 eV"}}, "failed": {"a barrier's change between two metals on one substrate": "an error of 0.44 eV, against a bar of 0.40 and 0.38 for predicting no change", "work of separation": "an error in a change of 1.04 J/m², against a bar of 0.45 and 0.54 for predicting no change"}}, "known_limit": "Against measurements of liquid metals on crystals with a gap, this method's works of separation did worse than predicting no change. They are those of ideal, clean faces, and can be many times the measured ones, above all on diamond, SiC and nitrides. Our DFT code often warns that a k-mesh, which is shifted off Γ, lacks the crystal's symmetry. For 107 bulk crystals with that warning, the HSE06 gaps were within 0.1 eV of VASP's. Its effect on the slabs is untested.", "warnings": ["Nothing tests how far the two crystals would react in time, or whether this interface could be grown. Other faces, endings or oxygen contents can give very different values."], "caution": "Some of these results are doubtful; see the notes after them.", "substrate": {"formula": "SiGe", "space_group": "F-43m", "lattice_lengths_A": [5.53, 5.53, 5.53], "face": "(110)", "cells_in_the_ending": 1, "outer_planes_before_relaxing": "SiGe, SiGe at 2.0 Å", "on_the_relaxed_bare_face": "each element's outermost atom lies at a depth of 0.0 Å for Ge and 0.8 Å for Si", "hse06_gap_eV": 1.01, "r2scan_rvv10_gap_without_spin_orbit_coupling_eV": 0.72, "spin_orbit_coupling_included": true, "bare_ionisation_energy_eV": 5.18, "bare_electron_affinity_eV": 4.17}, "film": {"formula": "RuB2", "space_group": "Pmmn", "lattice_lengths_A": [2.861, 4.645, 4.038], "face": "(110)", "cells_in_the_ending": 1, "outer_planes_before_relaxing": "B₂, Ru₂ at 0.5 Å, B₂ at 1.0 Å, B₂ at 2.4 Å", "on_the_relaxed_bare_face": "each element's outermost atom lies at a depth of 0.0 Å for B and 0.4 Å for Ru", "note": "The lattice lengths are the unstrained crystal's, and the bare levels the strained film's.", "bare_work_function_eV": 5.47}, "fit": "1 cell of RuB₂(110) on 1 of SiGe(110), with [001] along [1-10], in 21.6 Å² and 56 atoms; the film is strained by +1.4% and −3.1% in the plane and +0.5% along its normal", "values": {"electron_barrier_eV": 0.54, "hole_barrier_eV": 0.47, "work_of_separation_J_per_m2": 2.98, "shortest_distance_across_A": 2.24, "interface_dipole_eV": 0.76}, "standard_errors": {}, "definitions": {"electron_barrier_eV": "The substrate's conduction edge less the Fermi level.", "hole_barrier_eV": "The Fermi level less the substrate's valence edge.", "work_of_separation_J_per_m2": "The energy to part the interface into two relaxed slabs, with the film still strained.", "shortest_distance_across_A": "The shortest distance between an atom of the substrate and one of the film.", "interface_dipole_eV": "How far joining raises the film's levels against the substrate's, from where a common vacuum level puts them."}, "search": ["the learned potential PET-MAD, with D3's dispersion, relaxed 32 placings, and has a work of separation of 2.97 J/m² for this one", "SiGe ends, before relaxing and in one cell of its face, in SiGe, SiGe at 2.0 Å", "RuB₂ ends, before relaxing and in one cell of its face, in B₂, Ru₂ at 0.5 Å, B₂ at 1.0 Å, B₂ at 2.4 Å", "the far face of SiGe, away from the interface, is capped with hydrogen, which the count of atoms includes"], "other_endings": [], "bonding": "shortest distance across 2.24 Å (B–Si, the film's atom first); contacts within 1.17 times their covalent radii and 0.7 Å of both atoms' shortest: B–Si 4.6 per nm² at 2.24 Å, B–Ge 4.6 per nm² at 2.26 Å, Ru–Si 4.6 per nm² at 2.40 Å, Ru–Ge 4.6 per nm² at 2.56 Å", "structure": {"cell_A": [[3.911, 0.0, 0.0], [0.0, 5.53, 0.0], [0.0, 0.0, 50.4]], "symbols": "Ge Si Ge Si Ge Si Ge Si Ge Si Ge Si Ge Si Ge Si Ge Si Ge Si Ge Si Ge Si H H B B Ru Ru B B B B Ru Ru B B B B Ru Ru B B B B Ru Ru B B B B Ru Ru B B", "substrate_atoms": 26, "positions_from_the_learned_potential_A": [[1.96, 2.75, 8.92], [0.01, 1.4, 8.9], [0.01, 0.0, 10.84], [1.96, 4.15, 10.84], [1.96, 2.77, 12.79], [0.0, 1.38, 12.79], [0.0, 0.0, 14.75], [1.96, 4.15, 14.75], [1.96, 2.77, 16.7], [0.0, 1.38, 16.7], [0.0, 5.53, 18.66], [1.96, 4.15, 18.66], [1.96, 2.77, 20.61], [0.0, 1.38, 20.61], [0.0, 0.0, 22.57], [1.96, 4.15, 22.57], [1.96, 2.77, 24.52], [0.0, 1.38, 24.52], [3.91, 5.53, 26.48], [1.95, 4.14, 26.48], [1.96, 2.75, 28.43], [3.9, 1.4, 28.41], [3.89, 5.48, 30.26], [1.85, 4.06, 30.44], [1.96, 3.64, 7.66], [0.01, 0.52, 7.69], [3.79, 3.34, 42.74], [2.67, 0.57, 42.73], [1.87, 2.5, 42.33], [0.69, 5.27, 42.32], [2.68, 4.47, 42.04], [3.79, 1.71, 42.04], [3.77, 4.87, 40.43], [2.7, 2.11, 40.43], [1.86, 4.08, 39.92], [0.69, 1.31, 39.91], [2.7, 0.51, 39.47], [3.77, 3.28, 39.47], [3.77, 0.88, 37.99], [2.7, 3.64, 37.99], [1.87, 0.08, 37.51], [0.69, 2.84, 37.51], [2.7, 2.04, 37.03], [3.77, 4.8, 37.03], [3.76, 2.42, 35.55], [2.7, 5.18, 35.55], [1.85, 1.61, 35.08], [0.69, 4.38, 35.09], [2.7, 3.59, 34.59], [3.76, 0.82, 34.59], [3.77, 3.98, 33.07], [2.68, 1.18, 33.03], [1.88, 3.12, 32.63], [0.71, 0.45, 32.67], [2.73, 5.11, 32.14], [3.82, 2.35, 32.31]], "relaxed_positions_A": [[1.96, 2.75, 8.92], [0.01, 1.4, 8.9], [0.01, 0.0, 10.84], [1.96, 4.15, 10.84], [1.96, 2.77, 12.79], [0.0, 1.38, 12.79], [0.0, 0.0, 14.75], [1.96, 4.15, 14.75], [1.96, 2.77, 16.7], [0.0, 1.38, 16.7], [0.0, 5.53, 18.66], [1.96, 4.15, 18.66], [1.96, 2.77, 20.61], [0.0, 1.38, 20.61], [0.0, 0.0, 22.57], [1.96, 4.15, 22.57], [1.96, 2.77, 24.52], [0.0, 1.38, 24.52], [3.92, 5.51, 26.47], [1.96, 4.14, 26.48], [1.99, 2.73, 28.42], [3.92, 1.38, 28.41], [3.91, 5.46, 30.29], [1.86, 4.02, 30.43], [1.96, 3.64, 7.66], [0.01, 0.52, 7.69], [3.78, 3.37, 42.77], [2.66, 0.6, 42.77], [1.85, 2.53, 42.36], [0.67, 5.3, 42.36], [2.66, 4.5, 42.07], [3.77, 1.74, 42.07], [3.75, 4.9, 40.46], [2.68, 2.14, 40.46], [1.84, 4.11, 39.95], [0.68, 1.34, 39.94], [2.68, 0.54, 39.5], [3.75, 3.31, 39.5], [3.75, 0.91, 38.02], [2.68, 3.67, 38.02], [1.85, 0.1, 37.54], [0.67, 2.87, 37.54], [2.68, 2.07, 37.06], [3.75, 4.83, 37.06], [3.74, 2.45, 35.58], [2.69, 5.22, 35.58], [1.83, 1.65, 35.1], [0.69, 4.41, 35.11], [2.69, 3.62, 34.62], [3.74, 0.85, 34.61], [3.76, 4.03, 33.09], [2.66, 1.22, 33.04], [1.86, 3.17, 32.67], [0.69, 0.52, 32.68], [2.7, 5.15, 32.17], [3.79, 2.41, 32.31]], "largest_force_eV_per_A": 0.039}, "notes_on_the_results": {"warnings": ["Alone, the slab of SiGe has states deep in its gap, as a face that isn't fully reconstructed does. Its bare levels, the dipole and the work may therefore be far from a real surface's, and so may the line-up where the crystals hardly bond."]}, "run_times": ["structure search with the learned potential PET-MAD and D3 (56 atoms): 131 s on 16 vCPUs (AMD EPYC).", "r²SCAN+rVV10 potentials and edges of a bulk crystal in our DFT code (2 atoms): 3 s on 16 vCPUs (AMD EPYC).", "HSE06 band edges of a bulk crystal in our DFT code (2 atoms): 4 s on 16 vCPUs (AMD EPYC).", "r²SCAN+rVV10 relaxation of a slab in our DFT code, 3 runs (26 to 56 atoms): 56 to 191 s each on 16 vCPUs (Intel Xeon).", "r²SCAN+rVV10 single point of a slab in our DFT code, 3 runs (26 to 56 atoms): 31 to 218 s each on 16 vCPUs (Intel Xeon)."]}